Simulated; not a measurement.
{"formula": "Mg3Rh2Pt", "space_group": "P-3m1", "property": "orbital make-up of the electronic states", "method": {"name": "r²SCAN, with Löwdin's projections of the states", "program": "our DFT code", "known_error": "In our tests on 61 crystals, our DFT code and VASP agreed within 0.05 eV on a centre and 1 point on a share nine times in ten, but another choice of orbitals often changes a share by 10 to 60% of itself, and typically moves a centre by 0.1 eV, or by 0.3 for an early metal's d and 0.7 for a metal's p."}, "notes": ["Our DFT code projects the states on free atoms' orbitals, made orthogonal by Löwdin's method, and our own script averages over energy, so counts and shares are approximate.", "A shell's centre is the mean energy of the middle 80% of its filled states, over all its element's atoms, and its marks are the means around their 10% and 90% points. Its count includes its share of the bonds, so a formally empty shell has one too.", "Energies are from the Fermi level, and states are counted down to −12 eV. A shell may have gaps between its marks, so its centre is a mean and needn't be a level. Weight in a distant band can pull a mark far out, and the centre too.", "Densities of states are of both spins, and are converged to about 5%, except beside narrow peaks and in dips. Those at the Fermi level are averaged over about 0.1 eV, so beside a steep edge they take in its tail.", "These states are calculated without spin–orbit coupling, which would split Pt 5d."], "caution": "Some of these results are doubtful; see the notes after them.", "values": {"filled_shells": {"Rh 4d": {"electrons_per_atom": 8.9, "centre_eV": -1.78, "lower_mark_eV": -3.6, "upper_mark_eV": -0.7}, "Pt 5d": {"electrons_per_atom": 9.4, "centre_eV": -3.14, "lower_mark_eV": -4.3, "upper_mark_eV": -1.4}}, "states_at_the_fermi_level_per_eV_per_atom": 0.38, "mean_states_per_eV_per_atom_in_ranges_from_the_fermi_level": {"−1.5 to 0 eV": 1.2, "−0.3 to 0 eV": 0.4, "0 to 0.3 eV": 0.34, "0 to 1.5 eV": 0.25}, "shares_at_the_fermi_level_percent": {"Rh 4d": 51, "Pt 5d": 8, "the rest": 41}, "states_at_the_fermi_level_per_eV_per_atom_of_its_element": {"Rh 4d": 0.58, "Pt 5d": 0.19}}, "structure": {"cell": {"a": 4.384, "c": 10.741}, "sites": [["Mg", "2c", 0, 0, 0.2478], ["Mg", "2d", "1/3", "2/3", 0.0811], ["Mg", "2d", "1/3", "2/3", 0.5832], ["Rh", "1a", 0, 0, 0], ["Rh", "1b", 0, 0, 0.5], ["Rh", "2d", "1/3", "2/3", 0.8324], ["Pt", "2d", "1/3", "2/3", 0.3332]], "relaxed_in": "r²SCAN", "starting_structure": "a guess, made by putting other elements into another crystal's structure, and relaxing or resizing it with learned potentials"}, "ground_state": {"method": "r²SCAN", "program": "our DFT code", "energy_above_hull_meV_per_atom": 0, "magnetic_order": "none"}, "notes_on_the_results": {"notes": ["Within 1.5 eV of the Fermi level the density of states, per eV and atom and averaged over about 0.1 eV, is highest (2.13) at −1.25 eV. It stays above half of that from −1.83 to −0.58 eV, which reaches beyond those 1.5 eV. Within 1.5 eV of the Fermi level it is lowest (0.13) at +0.80 eV.", "The rest of the states lies in shells that aren't named, such as most elements' outer s, or in no orbital, as between the atoms. At the Fermi level it is so large that the named shells are a poor description. Most metals' empty p shells aren't projected on, so their neighbours' counts and shares take in part of that weight.", "The remaining notes are on the crystal's structure and ground state.", "Learned potentials relaxed some other structures of this formula and put them higher, and DFT didn't calculate them, so one may still be lower."]}, "run_times": {"this_property": ["Our DFT code, r²SCAN single point with density of states (12 atoms, 324 k-points, 1,734-point k-mesh for the density of states): 11 s on 16 vCPUs (AMD EPYC)."]}}